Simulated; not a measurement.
{"series": "Adsorption of the carboxylic acids, RCOOH, on Co(0001), with a full layer of H in fcc hollows", "what_changes": "the group R", "about": "These values are gathered from the members' own records, and the series may have further members that aren't given here. A pair of members is compared in the methods that have both. The methods disagree on it if two put it in opposite orders, each by more than any stated margin, and it's otherwise too close to tell if one is within that margin. Signs are counted likewise. A percentage is null where the mean size is within the margin. Agreement between methods doesn't show that they're right.", "quantities": [{"quantity": "adsorption energy, in eV", "methods_and_checks": ["Plane-wave PAW DFT, with one adsorbate in a periodic slab's cell. A learned potential proposed the poses, r²SCAN+rVV10 relaxed the best, and the other functionals took its lowest structure, which they relaxed again on metals and left as it was elsewhere, so another form may be lower in them. Each value is for the lowest structure found in which the adsorbate stays whole, counted from the clean slab and the free adsorbate, and is negative for binding. A member that reacted in every start, or in effect in its lowest structure, is missing. Reactions weren't searched for and no barrier was calculated, so a member with no remark on a lower product may be only metastable too. Members can also differ in their cell, as each one's coverage shows, and unlike surfaces in their slab's thickness and in how fully they're ended."], "members": [{"member": "HCOOH", "note": "1.2 per nm²; no bond to the surface; the search also met a lower product of a reaction, at -0.39 eV in r²SCAN+rVV10; its class is unchecked against measurements", "r²SCAN+rVV10": -0.28, "rev-vdW-DF2": -0.22, "vdW-DF2": -0.22}, {"member": "AcOH", "note": "1.2 per nm²; no bond to the surface; its class is unchecked against measurements", "r²SCAN+rVV10": -0.36, "rev-vdW-DF2": -0.29, "vdW-DF2": -0.3}, {"member": "EtCOOH", "note": "1.2 per nm²; no bond to the surface; its class is unchecked against measurements", "r²SCAN+rVV10": -0.44, "rev-vdW-DF2": -0.37, "vdW-DF2": -0.37}, {"member": "tBuCOOH", "note": "1.2 per nm²; no bond to the surface; its class is unchecked against measurements", "r²SCAN+rVV10": -0.5, "rev-vdW-DF2": -0.41, "vdW-DF2": -0.41}, {"member": "CF3COOH", "note": "1.2 per nm²; no bond to the surface; the search also met a lower product of a reaction, at -0.77 eV in r²SCAN+rVV10; its class is unchecked against measurements", "r²SCAN+rVV10": -0.39, "rev-vdW-DF2": -0.31, "vdW-DF2": -0.32}], "agreement": {"margin": 0.05, "rev-vdW-DF2 against r²SCAN+rVV10": {"on_each_member's_sign": {"agree": 5, "disagree": 0}, "on_each_pair's_order": {"agree": 7, "disagree": 0, "too_close_to_tell": 3}, "mean_difference": 0.074, "mean_absolute_difference_as_percent_of_the_mean_size": 18.8, "mean_absolute_difference_in_changes_between_members_as_percent_of_their_mean_size": 13.5}, "vdW-DF2 against r²SCAN+rVV10": {"on_each_member's_sign": {"agree": 5, "disagree": 0}, "on_each_pair's_order": {"agree": 7, "disagree": 0, "too_close_to_tell": 3}, "mean_difference": 0.07, "mean_absolute_difference_as_percent_of_the_mean_size": 17.8, "mean_absolute_difference_in_changes_between_members_as_percent_of_their_mean_size": 13.5}}}]}